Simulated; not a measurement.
{"series": "Light impurities in CuAl₂, at Al vacancies", "what_changes": "the guest", "about": "These values are gathered from the members' own records, and the series may have further members that aren't given here. A pair of members is compared in the methods that have both. The methods disagree on it if two put it in opposite orders, each by more than any stated margin, and it's otherwise too close to tell if one is within that margin. Signs are counted likewise. A percentage is null where the mean size is within the margin. Agreement between methods doesn't show that they're right.", "quantities": [{"quantity": "the static solution energy from the guest's element, with the removed atom going to its own pure element, in eV", "methods_and_checks": ["Calculated in VASP, in an ideal crystal, at r²SCAN's structures, which began from learned potentials' searches. The other methods are single points. We found no sound measurement for this sort of guest and host, so these values are unchecked."], "members": [{"member": "H", "note": "The guest's element is taken as H₂ gas.", "r²SCAN": 1.48, "PBEsol": 1.61, "RPBE": 1.57}, {"member": "He", "note": "The guest's element is taken as He gas.", "r²SCAN": 2.24, "r²SCAN+rVV10": 2.3, "PBEsol": 2.32, "RPBE": 2.2}, {"member": "B", "note": "The guest's element is taken as α-rhombohedral B.", "r²SCAN": 1.91, "r²SCAN+rVV10": 1.93, "PBEsol": 2.07, "RPBE": 1.96}, {"member": "C", "note": "The guest's element is taken as diamond, which is not its standard state.", "r²SCAN": 2.22, "r²SCAN+rVV10": 2.34, "PBEsol": 2.65, "RPBE": 2.18}, {"member": "N", "note": "The guest's element is taken as N₂ gas.", "r²SCAN": -0.36, "r²SCAN+rVV10": -0.37, "PBEsol": -0.01, "RPBE": 0.28}, {"member": "O", "note": "The guest's element is taken as O₂ gas.", "r²SCAN": -2.96, "r²SCAN+rVV10": -2.97, "PBEsol": -2.52, "RPBE": -2.33}, {"member": "F", "note": "The guest's element is taken as F₂ gas.", "r²SCAN": -2.52, "r²SCAN+rVV10": -2.49, "PBEsol": -1.98, "RPBE": -1.99}, {"member": "P", "note": "The guest's element is taken as P₂ gas, which is not its standard state.", "r²SCAN": -0.4, "r²SCAN+rVV10": -0.56, "PBEsol": -0.66, "RPBE": -0.18}, {"member": "S", "note": "The guest's element is taken as S₂ gas, which is not its standard state.", "r²SCAN": -0.15, "r²SCAN+rVV10": -0.29, "PBEsol": -0.32, "RPBE": 0.06}, {"member": "Cl", "note": "The guest's element is taken as Cl₂ gas.", "r²SCAN": 1.01, "r²SCAN+rVV10": 0.92, "PBEsol": 1.08, "RPBE": 1.23}, {"member": "Ar", "note": "The guest's element is taken as Ar gas. Its own record lists a doubt.", "r²SCAN": 5.0, "r²SCAN+rVV10": 4.91, "PBEsol": 4.68, "RPBE": 4.84}, {"member": "Br", "note": "The guest's element is taken as Br₂ gas, which is not its standard state. Its own record lists a doubt.", "r²SCAN": 1.88, "r²SCAN+rVV10": 1.75, "PBEsol": 1.68, "RPBE": 1.92}, {"member": "I", "note": "The guest's element is taken as I₂ gas, which is not its standard state. Its own record lists a doubt.", "r²SCAN": 2.78, "r²SCAN+rVV10": 2.55, "RPBE": 2.51}]}, {"quantity": "the static binding energy of an interstitial guest to the vacancy, positive where they attract, in eV", "methods_and_checks": ["Calculated in VASP, in an ideal crystal, at r²SCAN's structures, which began from learned potentials' searches. The other methods are single points. We found no sound measurement for this sort of guest and host, so these values are unchecked."], "members": [{"member": "H", "r²SCAN": 0.29, "r²SCAN+rVV10": 0.29, "PBEsol": 0.23, "RPBE": 0.2}, {"member": "He", "r²SCAN": 1.38, "r²SCAN+rVV10": 1.43, "PBEsol": 1.42, "RPBE": 1.3}, {"member": "B", "r²SCAN": 0.55, "r²SCAN+rVV10": 0.61, "PBEsol": 0.6, "RPBE": 0.34}, {"member": "C", "r²SCAN": 0.25, "r²SCAN+rVV10": 0.24, "PBEsol": 0.24, "RPBE": 0.26}, {"member": "N", "r²SCAN": 0.25, "r²SCAN+rVV10": 0.24, "PBEsol": 0.24, "RPBE": 0.23}, {"member": "O", "r²SCAN": 0.29, "r²SCAN+rVV10": 0.28, "PBEsol": 0.29, "RPBE": 0.37}, {"member": "F", "r²SCAN": 0.7, "r²SCAN+rVV10": 0.69, "PBEsol": 0.62, "RPBE": 0.63}, {"member": "P", "r²SCAN": 1.87, "r²SCAN+rVV10": 1.97, "PBEsol": 2.11, "RPBE": 1.66}, {"member": "S", "r²SCAN+rVV10": 1.38, "PBEsol": 1.5, "RPBE": 1.2}, {"member": "Cl", "r²SCAN+rVV10": 1.6, "PBEsol": 1.6, "RPBE": 1.42}, {"member": "Ar", "note": "Its own record lists a doubt.", "r²SCAN+rVV10": 2.66, "PBEsol": 2.76, "RPBE": 2.39}, {"member": "Br", "note": "Its own record lists a doubt.", "r²SCAN+rVV10": 2.1, "PBEsol": 2.15, "RPBE": 1.86}, {"member": "I", "note": "Its own record lists a doubt.", "r²SCAN+rVV10": 3.3, "PBEsol": 3.42, "RPBE": 2.79}]}]}